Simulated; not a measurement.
{"series": "Adsorption of pyridine on monoclinic ZrO₂(-111), beyond DFT", "what_changes": "how the surface is ended", "about": "These values are gathered from the members' own records, and the series may have further members that aren't given here. A pair of members is compared in the methods that have both. The methods disagree on it if two put it in opposite orders, each by more than any stated margin, and it's otherwise too close to tell if one is within that margin. Signs are counted likewise. A percentage is null where the mean size is within the margin. Agreement between methods doesn't show that they're right.", "quantities": [{"quantity": "adsorption energy, in eV", "methods_and_checks": ["Plane-wave PAW DFT, with one adsorbate in a periodic slab's cell. A learned potential proposed the poses, r²SCAN+rVV10 relaxed the best, and the other functionals took its lowest structure, which they relaxed again on metals and left as it was elsewhere, so another form may be lower in them. Each value is for the lowest structure found in which the adsorbate stays whole, counted from the clean slab and the free adsorbate, and is negative for binding. A member that reacted in every start, or in effect in its lowest structure, is missing. Reactions weren't searched for and no barrier was calculated, so a member with no remark on a lower product may be only metastable too. Members can also differ in their cell, as each one's coverage shows, and unlike surfaces in their slab's thickness and in how fully they're ended. The methods beyond DFT are single points on r²SCAN+rVV10's structures. The RPA takes the whole slab and PBEsol's orbitals, and rSE adds renormalised single excitations. A CCSD(T)-corrected value is RPA+rSE's on the slab, or failing that r²SCAN+rVV10's, plus CCSD(T)'s difference from it on a capped cluster."], "members": [{"member": "bare monoclinic ZrO₂(-111)", "note": "0.8 per nm²; N bonded to the surface's Zr at 2.41 Å; in RPA+rSE its class is unchecked against measurements", "RPA+rSE": -1.45, "RPA": -1.31, "r²SCAN+rVV10": -1.41, "rev-vdW-DF2": -1.27, "RPBE-D3": -1.23, "HSE06-D3": -1.5, "ωB97M-V": -1.47}, {"member": "hydroxylated monoclinic ZrO₂(-111), with 4.5 bridging OH per nm²", "note": "0.8 per nm²; N bonded to the surface's Zr at 2.50 Å; in r²SCAN+rVV10 its class is unchecked against measurements; in RPA+rSE its class is unchecked against measurements", "RPA+rSE": -1.22, "RPA": -1.09, "r²SCAN+rVV10": -1.19, "rev-vdW-DF2": -1.05, "RPBE-D3": -1.03, "HSE06-D3": -1.27, "ωB97M-V": -1.26}], "agreement": {"margin": 0.05, "all methods": {"on_each_member's_sign": {"agree": 2, "disagree": 0}, "on_each_pair's_order": {"agree": 1, "disagree": 0}}, "RPA against RPA+rSE": {"on_each_member's_sign": {"agree": 2, "disagree": 0}, "on_each_pair's_order": {"agree": 1, "disagree": 0}, "mean_difference": 0.135, "mean_absolute_difference_as_percent_of_the_mean_size": 10.1, "mean_absolute_difference_in_changes_between_members_as_percent_of_their_mean_size": 4.3}, "r²SCAN+rVV10 against RPA+rSE": {"on_each_member's_sign": {"agree": 2, "disagree": 0}, "on_each_pair's_order": {"agree": 1, "disagree": 0}, "mean_difference": 0.035, "mean_absolute_difference_as_percent_of_the_mean_size": 2.6, "mean_absolute_difference_in_changes_between_members_as_percent_of_their_mean_size": 4.3}, "rev-vdW-DF2 against RPA+rSE": {"on_each_member's_sign": {"agree": 2, "disagree": 0}, "on_each_pair's_order": {"agree": 1, "disagree": 0}, "mean_difference": 0.175, "mean_absolute_difference_as_percent_of_the_mean_size": 13.1, "mean_absolute_difference_in_changes_between_members_as_percent_of_their_mean_size": 4.3}, "RPBE-D3 against RPA+rSE": {"on_each_member's_sign": {"agree": 2, "disagree": 0}, "on_each_pair's_order": {"agree": 1, "disagree": 0}, "mean_difference": 0.205, "mean_absolute_difference_as_percent_of_the_mean_size": 15.4, "mean_absolute_difference_in_changes_between_members_as_percent_of_their_mean_size": 13.0}, "HSE06-D3 against RPA+rSE": {"on_each_member's_sign": {"agree": 2, "disagree": 0}, "on_each_pair's_order": {"agree": 1, "disagree": 0}, "mean_difference": -0.05, "mean_absolute_difference_as_percent_of_the_mean_size": 3.7, "mean_absolute_difference_in_changes_between_members_as_percent_of_their_mean_size": 0.0}, "ωB97M-V against RPA+rSE": {"on_each_member's_sign": {"agree": 2, "disagree": 0}, "on_each_pair's_order": {"agree": 1, "disagree": 0}, "mean_difference": -0.03, "mean_absolute_difference_as_percent_of_the_mean_size": 2.2, "mean_absolute_difference_in_changes_between_members_as_percent_of_their_mean_size": 8.7}}}]}